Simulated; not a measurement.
{"property": "nucleation of a metal on a surface: a small cluster, flat against heaped", "metal": "Pd", "atoms": 5, "substrate": "monolayer MoS₂", "series": ["Pd clusters on monolayer MoS₂, by the number of atoms", "Clusters of 5 atoms on monolayer MoS₂, by the metal", "Clusters of 5 Pd atoms, by the substrate"], "slab": "It's one free-standing layer. Its cell has 48 atoms.", "method": "Plane-wave PAW DFT, with a dipole correction, a 2×2 k-mesh and 0.03 eV of Gaussian smearing, from which the energies are extrapolated to none. r²SCAN+rVV10 (cutoff 450 eV) chose the structures. PBEsol (420 eV) and rev-vdW-DF2 (420 eV) relaxed those again wherever they give a value, with no wider search. Each of these has its own lattice constant. In the DFT code each final energy had a search for lower electronic states with collinear spins, which doesn't try every magnetic order. There is no spin–orbit, zero-point or thermal term, and no vibrations were calculated. The free atom is in each method's lowest state, which needn't be the real atom's.", "search": "The learned potentials PET-MAD-S v1.6.0 and PET-OMat-S v1.0.0 (with D3) and a third one relaxed 470 random, grown and altered starts, and any that split or came within 4.3 Å of its periodic image was dropped. r²SCAN+rVV10 at 450 eV on a 1×1 k-mesh shifted off Γ began to relax 21 of their low structures, and went on with 8, of which 3 had the full settings. A potential also chose some of the relaxations' steps, but every structure here ends on DFT's own forces (at most 0.06 eV/Å, or 0.08 in the other relaxed methods).", "definitions": "A cluster is heaped if an atom sits on top of others, or stands over 1.2 Å above one and clearly further from the slab, so an upright one counts. Any other is called flat, and can be tilted, puckered or even three-dimensional. Either may be a saddle. One under which a bond of the slab has parted counts apart, as reacted. Reactions, alloying and defects weren't searched for. But for their difference, the energies are of the lower of flat and heaped, and a positive binding is a gain.", "known_errors": "This method missed our own marks against measurements. In r²SCAN+rVV10, dimers' binding on metals had a median error of 47% (0.09 eV; always guessing the measured median gives 34%), too strong in 6 of 14, with the right sign in 10 of 11 changes over 0.1 eV. Lone atoms' binding, nearly all on metals, had a median error of 26% (0.53 eV; always guessing the measured median gives 15%), too strong in 21 of 26, with the right sign in 48 of 62 changes over 0.1 eV. Whether the flat cluster of six is the lower gave the observed wetting in 50 of 59 pairs, and wrongly said 'wets' in 9 and 'does not wet' in 0, while guessing that metals alone are wetted gets 50. No nitride, silica or passivated face was among these. A search of twice the effort from another seed, on 25 random pairs of this sort, ended over 0.1 eV lower for 8 of 129 structures and as much higher for 1 (by at most 1.2 eV, or 11% of that one's binding against free atoms). It found 6 forms that the first hadn't, and missed 3. With a denser mesh (and a metal one layer thicker) or a wider sheet, the binding per atom of 12 clusters of four against free atoms moved by at most 0.09 eV (2%). Heaped less flat moved by at most 0.11 eV (10% of its mean size), but for one case whose new search missed the lowest heap, by 2.0 eV.", "doubts": ["Bulk Pd is magnetic in r²SCAN+rVV10, which the real metal isn't."], "energies_eV": {"heaped less flat, for the whole cluster (positive if flat is lower)": {"r²SCAN+rVV10": -0.05, "PBEsol": 0.05, "rev-vdW-DF2": -0.09}, "binding per atom, against lone adatoms": {"r²SCAN+rVV10": 0.26, "PBEsol": 0.24, "rev-vdW-DF2": 0.26}, "binding of the last atom, against a lone adatom": {"r²SCAN+rVV10": 0.42, "PBEsol": 0.33, "rev-vdW-DF2": 0.44}, "energy per atom over the bulk metal": {"r²SCAN+rVV10": 1.53, "PBEsol": 1.42, "rev-vdW-DF2": 1.43}, "binding per atom, against free atoms": {"r²SCAN+rVV10": 2.91, "PBEsol": 3.02, "rev-vdW-DF2": 2.59}, "binding against two clusters, of 3 and 2 atoms": {"r²SCAN+rVV10": 0.66, "PBEsol": 0.57, "rev-vdW-DF2": 0.66}}, "agreement_on_the_sign": {"heaped less flat, for the whole cluster (positive if flat is lower)": "too close to tell, as a value is within 0.05 eV of zero", "binding per atom, against lone adatoms": "all 3 methods agree"}, "structures_in_r²SCAN+rVV10": {"surface_cell_ang": [[12.69, 0.0], [6.34, 10.99]], "flat": {"shape": "planar", "raised_atoms": 0, "distances_between_neighbours_ang": [2.85, 2.85, 2.88, 2.88, 2.94, 2.94, 3.05], "each_atom's_nearest_in_the_slab_ang": ["S 2.29, S 2.39, S 2.46", "S 2.29, S 2.39, S 2.46", "S 2.23, S 2.45, S 2.49", "S 2.40, S 2.40, S 2.63", "S 2.23, S 2.45, S 2.49"], "heights_over_the_clean_slab's_highest_atom_but_H_ang": [1.46, 1.46, 1.47, 1.65, 1.48], "largest_move_of_a_slab_atom_but_H_ang": 0.11, "bader_charge_e": 0.63, "atoms'_Hirshfeld_moments_muB": [0.0, 0.0, 0.0, 0.0, 0.0], "moment_of_the_cell_muB": 0.0, "highest_filled_and_lowest_empty_level_on_the_mesh_from_the_vacuum_eV": [-4.97, -3.87], "binding_within_the_cluster_lifted_off_and_frozen_eV": 6.89, "binding_of_that_frozen_cluster_to_the_slab_eV": 7.59, "distance_to_its_periodic_image_ang": 6.8, "atoms_from_its_middle_ang": ["Pd -1.52 1.49 -0.04", "Pd 1.52 1.49 -0.05", "Pd 2.93 -1.03 -0.03", "Pd 0.00 -0.92 0.15", "Pd -2.93 -1.03 -0.03"], "nearest_slab_atoms_ang": ["S 1.53 -0.22 -1.57", "S -1.53 -0.22 -1.57", "S 0.00 2.66 -1.47", "S 3.17 -2.99 -1.48", "S -3.17 -2.99 -1.48", "S 3.21 2.58 -1.46", "S -3.21 2.58 -1.46", "S 4.78 -0.18 -1.46", "S -4.78 -0.18 -1.46", "S 0.00 -2.95 -1.52", "Mo 1.59 1.67 -3.06", "Mo -1.59 1.67 -3.07", "Mo 3.19 -1.12 -3.06", "Mo -3.19 -1.12 -3.07", "Mo 0.00 -1.15 -3.15"]}, "heaped": {"shape": "three-dimensional", "raised_atoms": 1, "distances_between_neighbours_ang": [2.58, 2.58, 2.69, 2.71, 2.71, 3.01, 3.18, 3.18, 3.34], "each_atom's_nearest_in_the_slab_ang": ["S 2.32, S 2.32, S 2.37", "S 2.24", "S 2.32, S 2.32, S 2.39", "S 2.32, S 2.32, S 2.36", "S 3.62"], "heights_over_the_clean_slab's_highest_atom_but_H_ang": [1.38, 2.01, 1.42, 1.38, 3.22], "largest_move_of_a_slab_atom_but_H_ang": 0.15, "bader_charge_e": 0.48, "atoms'_Hirshfeld_moments_muB": [0.0, 0.0, 0.0, 0.0, 0.0], "moment_of_the_cell_muB": 0.0, "highest_filled_and_lowest_empty_level_on_the_mesh_from_the_vacuum_eV": [-4.76, -4.04], "binding_within_the_cluster_lifted_off_and_frozen_eV": 8.92, "binding_of_that_frozen_cluster_to_the_slab_eV": 5.61, "distance_to_its_periodic_image_ang": 8.9, "atoms_from_its_middle_ang": ["Pd -0.60 -1.58 -0.50", "Pd 2.01 -1.16 0.13", "Pd -2.11 1.22 -0.46", "Pd 1.07 1.31 -0.50", "Pd -0.37 0.22 1.34"], "nearest_slab_atoms_ang": ["S 1.10 -0.63 -1.85", "S -2.26 -0.65 -1.82", "S -0.56 2.29 -1.82", "S 2.73 2.24 -1.84", "S -0.57 -3.48 -1.84", "S -3.82 2.21 -1.81", "Mo 1.05 1.28 -3.38", "Mo -0.58 -1.55 -3.38", "Mo -2.17 1.26 -3.37", "S 2.61 -3.34 -1.88", "S 4.21 -0.59 -1.88"]}}, "lone_adatom": {"binding_against_the_free_atom_eV": {"r²SCAN+rVV10": 2.64, "PBEsol": 2.78, "rev-vdW-DF2": 2.34}, "in_r²SCAN+rVV10": {"each_atom's_nearest_in_the_slab_ang": ["S 2.32, S 2.32, S 2.32"], "heights_over_the_clean_slab's_highest_atom_but_H_ang": [1.32], "largest_move_of_a_slab_atom_but_H_ang": 0.13, "bader_charge_e": 0.22, "atoms'_Hirshfeld_moments_muB": [0.0], "moment_of_the_cell_muB": 0.0, "highest_filled_and_lowest_empty_level_on_the_mesh_from_the_vacuum_eV": [-5.69, -3.92]}}, "free_atom's_unpaired_electrons": {"r²SCAN+rVV10": 0.0, "PBEsol": 0.0, "rev-vdW-DF2": 0.0, "HSE06+D3(BJ)": 0.0}, "bulk_metal_cohesive_energy_eV": {"r²SCAN+rVV10": 4.44, "PBEsol": 4.44, "rev-vdW-DF2": 4.02}, "clean_slab_in_r²SCAN+rVV10": {"band_edges_from_the_vacuum_on_a_3x3_mesh_through_Gamma_eV": [-6.16, -4.39]}, "other_runs": "Those of the lone adatom, the clean slab and the other references are in this pair's record of two atoms, and each smaller cluster's in its own.", "run_times": ["relaxations with a learned potential, and not DFT, 5 runs (53 atoms): 1 to 16 s each on one shared H100.", "search for a cluster's structures on the learned potential PET-MAD-S v1.6.0 (53 atoms): 271 s on 8 vCPUs (AMD EPYC).", "search for a cluster's structures on the learned potential PET-OMat-S v1.0.0 (53 atoms): 269 s on 8 vCPUs (AMD EPYC).", "r²SCAN+rVV10 points of a first look at a cluster, in the DFT code, 9 runs (53 atoms): 74 to 239 s each on 8 vCPUs (AMD EPYC, AMD EPYC 9755, Intel Xeon).", "r²SCAN+rVV10 points of a first look at a cluster (first steps chosen on PET-MAD-S v1.6.0, corrected to them), in the DFT code, 4 runs (53 atoms): 83 to 187 s each on 8 vCPUs (AMD EPYC, Intel Xeon).", "r²SCAN+rVV10 points of a first look at a cluster (first steps chosen on PET-OMat-S v1.0.0, corrected to them), in the DFT code, 8 runs (53 atoms): 83 to 239 s each on 8 vCPUs (AMD EPYC, AMD EPYC 9755, Intel Xeon).", "r²SCAN+rVV10 points that relax a cluster (first steps chosen on PET-OMat-S v1.0.0, corrected to them), in the DFT code, 3 runs (53 atoms): 38 to 196 s each on 8 vCPUs (AMD EPYC 9755, Intel Xeon).", "r²SCAN+rVV10 points that relax a cluster, in the DFT code, 4 runs (53 atoms): 23 to 112 s each on 8 vCPUs (AMD EPYC, AMD EPYC 9755, Intel Xeon).", "r²SCAN+rVV10 points that relax a cluster (first steps chosen on PET-MAD-S v1.6.0, corrected to them), in the DFT code (53 atoms): 165 s on 8 vCPUs (Intel Xeon).", "r²SCAN+rVV10 points that relax a cluster, with the search for lower states (first steps chosen on PET-OMat-S v1.0.0, corrected to them), in the DFT code (53 atoms): 361 s on 16 vCPUs (Intel Xeon 6975P-C).", "r²SCAN+rVV10 points that relax a cluster, with the search for lower states, in the DFT code, 2 runs (53 atoms): 196 to 393 s each on 16 vCPUs (AMD EPYC, Intel Xeon 6975P-C).", "PBEsol points that relax a cluster, with the search for lower states (first steps chosen on PET-OMat-S v1.0.0, corrected to them), in the DFT code (53 atoms): 63 s on 16 vCPUs (Intel Xeon).", "rev-vdW-DF2 points that relax a cluster, with the search for lower states (first steps chosen on PET-OMat-S v1.0.0, corrected to them), in the DFT code (53 atoms): 251 s on 16 vCPUs (Intel Xeon).", "r²SCAN+rVV10 single points of a cluster lifted off its slab, with the search for lower states, in the DFT code, 2 runs (5 atoms): 182 to 183 s each on 8 vCPUs (AMD EPYC 9755).", "PBEsol points that relax a cluster, with the search for lower states, in the DFT code (53 atoms): 164 s on 16 vCPUs (Intel Xeon).", "rev-vdW-DF2 points that relax a cluster, with the search for lower states, in the DFT code (53 atoms): 132 s on 16 vCPUs (Intel Xeon)."]}